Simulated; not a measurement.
{"property": "nucleation of a metal on a surface: a small cluster, flat against heaped", "metal": "Co", "atoms": 2, "substrate": "monolayer WSe₂", "series": ["Co clusters on monolayer WSe₂, by the number of atoms", "Clusters of 2 atoms on monolayer WSe₂, by the metal", "Clusters of 2 Co atoms, by the substrate"], "slab": "It's one free-standing layer. Its cell has 48 atoms.", "method": "Plane-wave PAW DFT, with a dipole correction, a 2×2 k-mesh and 0.03 eV of Gaussian smearing, from which the energies are extrapolated to none. r²SCAN+rVV10 (cutoff 510 eV) chose the structures. PBEsol (420 eV) and rev-vdW-DF2 (420 eV) relaxed those again wherever they give a value, with no wider search. Each of these has its own lattice constant. HSE06+D3(BJ) (420 eV) gives single points on r²SCAN+rVV10's structures. In the DFT code each final energy had a search for lower electronic states with collinear spins, which doesn't try every magnetic order. There is no spin–orbit, zero-point or thermal term, and no vibrations were calculated. The free atom is in each method's lowest state, which needn't be the real atom's.", "search": "The learned potentials PET-MAD-S v1.6.0 and PET-OMat-S v1.0.0 (with D3) and a third one relaxed 350 random, grown and altered starts, and any that split or came within 4.3 Å of its periodic image was dropped. r²SCAN+rVV10 at 450 eV on a 1×1 k-mesh shifted off Γ began to relax 16 of their low structures, and went on with 5, of which 3 had the full settings. A potential also chose some of the relaxations' steps, but every structure here ends on DFT's own forces (at most 0.06 eV/Å, or 0.08 in the other relaxed methods).", "definitions": "A cluster is heaped if an atom sits on top of others, or stands over 1.2 Å above one and clearly further from the slab, so an upright one counts. Any other is called flat, and can be tilted, puckered or even three-dimensional. Either may be a saddle. One under which a bond of the slab has parted counts apart, as reacted. Reactions, alloying and defects weren't searched for. But for their difference, the energies are of the lower of flat and heaped, and a positive binding is a gain.", "known_errors": "This method missed our own marks against measurements. In r²SCAN+rVV10, dimers' binding on metals had a median error of 47% (0.09 eV; always guessing the measured median gives 34%), too strong in 6 of 14, with the right sign in 10 of 11 changes over 0.1 eV. Lone atoms' binding, nearly all on metals, had a median error of 26% (0.53 eV; always guessing the measured median gives 15%), too strong in 21 of 26, with the right sign in 48 of 62 changes over 0.1 eV. Whether the flat cluster of six is the lower gave the observed wetting in 50 of 59 pairs, and wrongly said 'wets' in 9 and 'does not wet' in 0, while guessing that metals alone are wetted gets 50. No nitride, silica or passivated face was among these. A search of twice the effort from another seed, on 25 random pairs of this sort, ended over 0.1 eV lower for 8 of 129 structures and as much higher for 1 (by at most 1.2 eV, or 11% of that one's binding against free atoms). It found 6 forms that the first hadn't, and missed 3. With a denser mesh (and a metal one layer thicker) or a wider sheet, the binding per atom of 12 clusters of four against free atoms moved by at most 0.09 eV (2%). Heaped less flat moved by at most 0.11 eV (10% of its mean size), but for one case whose new search missed the lowest heap, by 2.0 eV.", "doubts": ["Some of these results are doubtful; see the notes after them."], "note": "Its flat form's atoms differ in height by 1.6 Å, so that form isn't a level layer.", "energies_eV": {"heaped less flat, for the whole cluster (positive if flat is lower)": {"r²SCAN+rVV10": 0.43, "PBEsol": 1.07, "rev-vdW-DF2": 0.69, "HSE06+D3(BJ)": -0.42}, "binding per atom, against lone adatoms": {"r²SCAN+rVV10": 0.48, "PBEsol": 0.49, "rev-vdW-DF2": 0.52, "HSE06+D3(BJ)": 0.52}, "binding of the last atom, against a lone adatom": {"r²SCAN+rVV10": 0.96, "PBEsol": 0.99, "rev-vdW-DF2": 1.03, "HSE06+D3(BJ)": 1.05}, "energy per atom over the bulk metal": {"r²SCAN+rVV10": 2.71, "PBEsol": 2.62, "rev-vdW-DF2": 2.58}, "binding per atom, against free atoms": {"r²SCAN+rVV10": 2.19, "PBEsol": 3.2, "rev-vdW-DF2": 2.59, "HSE06+D3(BJ)": 1.4}}, "agreement_on_the_sign": {"heaped less flat, for the whole cluster (positive if flat is lower)": "the methods disagree", "binding per atom, against lone adatoms": "all 4 methods agree"}, "reacted_over_the_lowest_intact_in_r²SCAN+rVV10_eV": -1.41, "structures_in_r²SCAN+rVV10": {"surface_cell_ang": [[13.2, 0.0], [6.6, 11.43]], "flat": {"shape": "a line", "raised_atoms": 0, "distances_between_neighbours_ang": [2.39], "each_atom's_nearest_in_the_slab_ang": ["W 2.23, Se 2.33, Se 2.33, Se 2.33, W 2.34, W 2.35", "Se 2.29, Se 2.32, Se 2.32, W 2.55"], "heights_over_the_clean_slab's_highest_atom_but_H_ang": [-0.69, 0.9], "largest_move_of_a_slab_atom_but_H_ang": 0.46, "bader_charge_e": 0.28, "atoms'_Hirshfeld_moments_muB": [0.4, 1.6], "moment_of_the_cell_muB": 2.0, "highest_filled_and_lowest_empty_level_on_the_mesh_from_the_vacuum_eV": [-4.69, -3.75], "binding_within_the_cluster_lifted_off_and_frozen_eV": 1.89, "binding_of_that_frozen_cluster_to_the_slab_eV": 2.49, "distance_to_its_periodic_image_ang": 11.8, "atoms_from_its_middle_ang": ["Co 0.00 0.89 -0.80", "Co 0.00 -0.89 0.80"], "nearest_slab_atoms_ang": ["W 0.02 -1.13 -1.74", "Se 0.01 -3.02 -0.04", "Se -1.98 0.15 0.19", "Se 1.99 0.14 0.17", "Se 0.01 3.07 0.02", "W -1.80 2.09 -1.68", "W 1.82 2.09 -1.68", "Se -1.61 0.07 -3.29", "Se 1.64 0.08 -3.30", "Se 0.01 2.89 -3.32"]}, "heaped": {"shape": "a line", "raised_atoms": 1, "distances_between_neighbours_ang": [2.18], "each_atom's_nearest_in_the_slab_ang": ["Se 3.86", "Se 2.31, Se 2.32, Se 2.32"], "heights_over_the_clean_slab's_highest_atom_but_H_ang": [3.38, 1.2], "largest_move_of_a_slab_atom_but_H_ang": 0.13, "bader_charge_e": 0.24, "atoms'_Hirshfeld_moments_muB": [2.5, 1.5], "moment_of_the_cell_muB": 4.0, "highest_filled_and_lowest_empty_level_on_the_mesh_from_the_vacuum_eV": [-4.48, -3.5], "binding_within_the_cluster_lifted_off_and_frozen_eV": 2.01, "binding_of_that_frozen_cluster_to_the_slab_eV": 1.93, "distance_to_its_periodic_image_ang": 13.2, "atoms_from_its_middle_ang": ["Co -0.02 -0.03 1.09", "Co 0.02 0.03 -1.09"], "nearest_slab_atoms_ang": ["Se 1.77 1.04 -2.23", "Se -1.73 1.04 -2.23", "Se 0.02 -1.98 -2.23", "W 0.02 0.03 -3.87"]}, "reacted": {"shape": "a line", "distances_between_neighbours_ang": [2.3], "each_atom's_nearest_in_the_slab_ang": ["Se 2.31, W 2.56, W 2.56", "Se 2.23, Se 2.37, Se 2.37"], "heights_over_the_clean_slab's_highest_atom_but_H_ang": [0.1, 1.2], "slab_bonds_parted": {"Se–W": 3}, "largest_move_of_a_slab_atom_but_H_ang": 2.41, "bader_charge_e": 0.69, "atoms'_Hirshfeld_moments_muB": [1.9, 2.0], "moment_of_the_cell_muB": 4.0, "highest_filled_and_lowest_empty_level_on_the_mesh_from_the_vacuum_eV": [-5.56, -4.41], "distance_to_its_periodic_image_ang": 11.5, "atoms_from_its_middle_ang": ["Co -0.88 0.50 -0.55", "Co 0.88 -0.50 0.55"], "nearest_slab_atoms_ang": ["Se -0.74 0.44 1.76", "Se 1.03 -2.52 -0.68", "Se 2.70 0.37 -0.68", "W -2.24 -0.56 -2.44", "W -0.63 2.22 -2.44", "W 0.93 -0.53 -2.32", "Se -3.85 0.37 -0.72", "Se -2.24 3.16 -0.72", "Se -2.24 -2.43 -0.71", "Se 0.98 3.16 -0.71"]}}, "states_in_HSE06+D3(BJ)": {"flat": {"moment_of_the_cell_muB": 2.0, "highest_filled_and_lowest_empty_level_on_the_mesh_from_the_vacuum_eV": [-5.25, -3.33]}, "heaped": {"moment_of_the_cell_muB": 4.0, "highest_filled_and_lowest_empty_level_on_the_mesh_from_the_vacuum_eV": [-4.54, -3.19]}, "clean slab": {"band_edges_from_the_vacuum_on_a_3x3_mesh_through_Gamma_eV": [-5.48, -3.44]}, "D3's_part_of_heaped_less_flat_which_can_jump_with_coordination_eV": 0.28}, "lone_adatom": {"binding_against_the_free_atom_eV": {"r²SCAN+rVV10": 1.71, "PBEsol": 2.7, "rev-vdW-DF2": 2.08, "HSE06+D3(BJ)": 0.87}, "in_r²SCAN+rVV10": {"each_atom's_nearest_in_the_slab_ang": ["Se 2.20, Se 2.21, Se 2.26"], "heights_over_the_clean_slab's_highest_atom_but_H_ang": [0.97], "largest_move_of_a_slab_atom_but_H_ang": 0.16, "bader_charge_e": 0.34, "atoms'_Hirshfeld_moments_muB": [1.2], "moment_of_the_cell_muB": 1.0, "highest_filled_and_lowest_empty_level_on_the_mesh_from_the_vacuum_eV": [-4.32, -3.61]}}, "free_atom's_unpaired_electrons": {"r²SCAN+rVV10": 3.0, "PBEsol": 3.0, "rev-vdW-DF2": 3.0, "HSE06+D3(BJ)": 3.0}, "bulk_metal_cohesive_energy_eV": {"r²SCAN+rVV10": 4.89, "PBEsol": 5.82, "rev-vdW-DF2": 5.17}, "fcc_Co_over_the_hcp_that_is_the_reference_eV": {"r²SCAN+rVV10": -0.04, "PBEsol": 0.02, "rev-vdW-DF2": 0.02}, "clean_slab_in_r²SCAN+rVV10": {"band_edges_from_the_vacuum_on_a_3x3_mesh_through_Gamma_eV": [-5.35, -3.64]}, "notes_on_the_results": {"doubts": ["An atom of the flat cluster lies 0.7 Å below the slab's highest atom but H, and so in the surface or a hollow of it.", "With 2 Co a reacted structure lies lower in r²SCAN+rVV10, so the intact ones that the energies use are only metastable."]}, "run_times": ["relaxations with a learned potential, and not DFT, 6 runs (49 to 50 atoms): 1 to 6 s each on one shared H100.", "search for a cluster's structures on the learned potential PET-MAD-S v1.6.0, 2 runs (49 to 50 atoms): 139 to 218 s each on 8 vCPUs (AMD EPYC).", "search for a cluster's structures on the learned potential PET-OMat-S v1.0.0, 2 runs (49 to 50 atoms): 89 to 195 s each on 8 vCPUs (AMD EPYC).", "r²SCAN+rVV10 points of a first look at a cluster, in the DFT code, 8 runs (49 to 50 atoms): 184 to 512 s each on 8 vCPUs (AMD EPYC, Intel Xeon).", "r²SCAN+rVV10 points of a first look at a cluster (first steps chosen on PET-MAD-S v1.6.0, corrected to them), in the DFT code, 6 runs (49 to 50 atoms): 116 to 613 s each on 8 vCPUs (AMD EPYC).", "r²SCAN+rVV10 points of a first look at a cluster (first steps chosen on PET-OMat-S v1.0.0, corrected to them), in the DFT code, 8 runs (49 to 50 atoms): 122 to 421 s each on 8 vCPUs (AMD EPYC).", "r²SCAN+rVV10 points that relax a cluster (first steps chosen on PET-MAD-S v1.6.0, corrected to them), in the DFT code, 2 runs (49 to 50 atoms): 164 to 322 s each on 8 vCPUs (AMD EPYC).", "r²SCAN+rVV10 points that relax a cluster (first steps chosen on PET-OMat-S v1.0.0, corrected to them), in the DFT code, 5 runs (49 to 50 atoms): 88 to 1,059 s each on 8 vCPUs (AMD EPYC).", "r²SCAN+rVV10 points that relax a cluster, in the DFT code, 2 runs (49 to 50 atoms): 367 to 596 s each on 8 vCPUs (AMD EPYC).", "r²SCAN+rVV10 points that relax a cluster, with the search for lower states (first steps chosen on PET-MAD-S v1.6.0, corrected to them), in the DFT code (50 atoms): 738 s on 16 vCPUs (AMD EPYC).", "r²SCAN+rVV10 points that relax a cluster, with the search for lower states, in the DFT code, 2 runs (49 to 50 atoms): 707 to 2,632 s each on 16 vCPUs (AMD EPYC).", "r²SCAN+rVV10 points that relax a cluster, with the search for lower states (first steps chosen on PET-OMat-S v1.0.0, corrected to them), in the DFT code (50 atoms): 444 s on 16 vCPUs (AMD EPYC).", "PBEsol points that relax a cluster, with the search for lower states (first steps chosen on PET-MAD-S v1.6.0, corrected to them), in the DFT code (50 atoms): 309 s on 16 vCPUs (AMD EPYC).", "rev-vdW-DF2 points that relax a cluster, with the search for lower states (first steps chosen on PET-MAD-S v1.6.0, corrected to them), in the DFT code (50 atoms): 331 s on 16 vCPUs (AMD EPYC).", "HSE06+D3(BJ) single point of a cluster on its slab, with the search for lower states, in the DFT code, 2 runs (49 to 50 atoms): 81 to 88 s each on one H100.", "r²SCAN+rVV10 single points of a cluster lifted off its slab, with the search for lower states, in the DFT code, 2 runs (2 atoms): 299 to 344 s each on 8 vCPUs (AMD EPYC).", "PBEsol points that relax a cluster, with the search for lower states, in the DFT code, 2 runs (49 to 50 atoms): 248 to 594 s each on 16 vCPUs (AMD EPYC).", "rev-vdW-DF2 points that relax a cluster, with the search for lower states, in the DFT code, 2 runs (49 to 50 atoms): 265 to 1,223 s each on 16 vCPUs (AMD EPYC).", "HSE06+D3(BJ) single point of a cluster on its slab, with the search for lower states, in the DFT code (50 atoms): 169 s on one H200.", "r²SCAN+rVV10 scan of a sheet's lattice constant in the DFT code (3 atoms): 15 s on 8 vCPUs (AMD EPYC).", "r²SCAN+rVV10 relaxation of a clean slab (48 atoms): 223 s on 16 vCPUs (AMD EPYC).", "test of whether clusters break a slab's bonds, on the learned potential PET-MAD-S v1.6.0 (52 atoms): 93 s on 4 vCPUs (AMD EPYC).", "test of whether clusters break a slab's bonds, on the learned potential PET-OMat-S v1.0.0 (52 atoms): 86 s on 4 vCPUs (AMD EPYC).", "drawing of a cluster's random starts, 14 runs (49 to 54 atoms): 2 to 3 s each on 4 vCPUs (AMD EPYC).", "PBEsol scan of a sheet's lattice constant in the DFT code (3 atoms): 18 s on 8 vCPUs (AMD EPYC).", "PBEsol relaxation of a clean slab, 2 runs (48 atoms): 10 to 51 s each on 16 vCPUs (AMD EPYC).", "rev-vdW-DF2 scan of a sheet's lattice constant in the DFT code (3 atoms): 22 s on 8 vCPUs (AMD EPYC).", "rev-vdW-DF2 relaxation of a clean slab, 2 runs (48 atoms): 14 to 85 s each on 16 vCPUs (AMD EPYC).", "r²SCAN+rVV10 single point of a clean slab, with the search for lower states, in the DFT code (48 atoms): 231 s on 16 vCPUs (AMD EPYC).", "r²SCAN+rVV10 states of a free atom in the DFT code (1 atoms): 152 s on 8 vCPUs (AMD EPYC).", "r²SCAN+rVV10 relaxation of a bulk metal in the DFT code, 2 runs (1 to 2 atoms): 13 to 14 s each on 8 vCPUs (AMD EPYC).", "r²SCAN+rVV10 single point of a clean slab, for its band edges, in the DFT code (48 atoms): 7 s on one H200.", "PBEsol single point of a clean slab, with the search for lower states, in the DFT code (48 atoms): 54 s on 16 vCPUs (AMD EPYC).", "PBEsol states of a free atom in the DFT code (1 atoms): 26 s on 8 vCPUs (AMD EPYC).", "PBEsol relaxation of a bulk metal in the DFT code, 2 runs (1 to 2 atoms): 9 to 10 s each on 8 vCPUs (AMD EPYC).", "rev-vdW-DF2 single point of a clean slab, with the search for lower states, in the DFT code (48 atoms): 63 s on 16 vCPUs (AMD EPYC).", "rev-vdW-DF2 states of a free atom in the DFT code (1 atoms): 109 s on 8 vCPUs (AMD EPYC).", "rev-vdW-DF2 relaxation of a bulk metal in the DFT code, 2 runs (1 to 2 atoms): 8 to 12 s each on 8 vCPUs (AMD EPYC).", "HSE06+D3(BJ) single point of a clean slab, with the search for lower states, in the DFT code (48 atoms): 40 s on one H200.", "HSE06+D3(BJ) states of a free atom in the DFT code (1 atoms): 49 s on 8 vCPUs (AMD EPYC).", "HSE06+D3(BJ) single point of a clean slab, for its band edges, in the DFT code (48 atoms): 12 s on one H200."]}